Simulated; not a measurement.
{"formula": "Rb5CuP2", "space_group": "P6_3/mmc", "property": "orbital make-up of the electronic states", "method": {"name": "r²SCAN+rVV10, with Löwdin's projections of the states", "program": "our DFT code", "known_error": "In our tests on 61 crystals, our DFT code and VASP agreed within 0.05 eV on a centre and 1 point on a share nine times in ten, but another choice of orbitals often changes a share by 10 to 60% of itself, and typically moves a centre by 0.1 eV, or by 0.3 for an early metal's d and 0.7 for a metal's p."}, "notes": ["Our DFT code projects the states on free atoms' orbitals, made orthogonal by Löwdin's method, and our own script averages over energy, so counts and shares are approximate.", "A shell's centre is the mean energy of the middle 80% of its filled states, over all its element's atoms, and its marks are the means around their 10% and 90% points. Its count includes its share of the bonds, so a formally empty shell has one too.", "Energies are from the valence-band top, and states are counted down to −12 eV, or −17 for Rb 4p and P 3p. A shell may have gaps between its marks, so its centre is a mean and needn't be a level. Weight in a distant band can pull a mark far out, and the centre too.", "The shares of the highest filled and the lowest empty state are means over any states that are degenerate with them. Those within 0.3 eV can differ, since a flatter band nearby can outweigh that state.", "These states are calculated without spin–orbit coupling, which would split Rb 4p."], "caution": "Some of these results are doubtful; see the notes after them.", "values": {"filled_shells": {"Rb 4p": {"electrons_per_atom": 6.0, "centre_eV": -12.61, "lower_mark_eV": -13.0, "upper_mark_eV": -12.3}, "Cu 3d": {"electrons_per_atom": 9.8, "centre_eV": -2.23, "lower_mark_eV": -2.8, "upper_mark_eV": -1.4}, "P 3p": {"electrons_per_atom": 4.7, "centre_eV": -1.19, "lower_mark_eV": -2.9, "upper_mark_eV": -0.2}}, "shares_within_0.3_eV_of_the_valence_band_top_percent": {"P 3p": 73, "Cu 3d": 17, "the rest": 11}, "shares_within_0.3_eV_of_the_conduction_band_bottom_percent": {"P 3p": 8, "Cu 3d": 4, "the rest": 88}, "shares_of_the_highest_filled_state_percent": {"P 3p": 78, "Cu 3d": 16, "the rest": 6}, "shares_of_the_lowest_empty_state_percent": {"Cu 3d": 5, "the rest": 95}}, "structure": {"cell": {"a": 5.849, "c": 18.6}, "sites": [["Rb", "2c", "1/3", "2/3", 0.25], ["Rb", "4e", 0, 0, 0.1482], ["Rb", "4f", "1/3", "2/3", 0.0497], ["Cu", "2d", "1/3", "2/3", 0.75], ["P", "4f", "1/3", "2/3", 0.631]], "relaxed_in": "r²SCAN+rVV10", "starting_structure": "a guess, made by putting other elements into another crystal's structure, and relaxing or resizing it with learned potentials"}, "ground_state": {"method": "r²SCAN+rVV10", "program": "our DFT code", "energy_above_hull_meV_per_atom": 0, "magnetic_order": "none"}, "notes_on_the_results": {"notes": ["The highest energy at which Rb 4p holds most of the states is −12.19 eV, and the next band begins 2.95 eV above that.", "The rest of the states lies in shells that aren't named, such as most elements' outer s, or in no orbital, as between the atoms. At the conduction-band bottom it is so large that the named shells are a poor description. Most metals' empty p shells aren't projected on, so their neighbours' counts and shares take in part of that weight.", "The remaining notes are on the crystal's structure and ground state.", "In r²SCAN+rVV10, a gap as narrow as this crystal's is often half the real one, or less."]}, "run_times": {"this_property": ["Our DFT code, r²SCAN+rVV10 single point with density of states (16 atoms, 108 k-points, 363-point k-mesh for the density of states): 47 s on 16 vCPUs (Intel Xeon)."]}}